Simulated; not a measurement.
{"series": "Core-level shifts of the host's atoms around a guest on a site of O next to Ge on a site of Y in bixbyite Y₂O₃", "what_changes": "the guest and the charge, and with them at times the shape or the kind of site", "about": "These values are gathered from the members' own records, and the series may have further members that aren't given here. A pair of members is compared in the methods that have both. The methods disagree on it if two put it in opposite orders, each by more than any stated margin, and it's otherwise too close to tell if one is within that margin. Signs are counted likewise. A percentage is null where the mean size is within the margin. Agreement between methods doesn't show that they're right.", "quantities": [{"quantity": "the Y 3d shift of the defect's own Y, or else of the one whose bonds it changes most, or if our count of bonds finds none, of the one within 5.5 Å that has the largest initial-state shift, against its own site in the perfect crystal (or, if it's on none, the mean of the sites), in eV", "methods_and_checks": ["Each is a ΔSCF shift in VASP, with a whole core hole, on r²SCAN's structure in a cell of 160 sites, and is positive for a higher binding energy. A small v is a vacancy. This method missed its lab check: r²SCAN's shifts of hosts' atoms were a mean 56% off those measured for the same bonds at surfaces, at interfaces and in films, mostly too large at charged defects and too small at neutral ones, and its shifts of guests were 89% off. That of Si–H in silicon had the wrong sign, and no metal's line was checked."], "members": [{"member": "F_O–Ge_Y(-2)", "note": "The Y is on or near a site of its own, 2.2 Å from the nearest part of the defect, and has 5 O at 2.19 to 2.38 Å and 1 F at 2.20 Å. The site of Y that holds Ge is of kind 2 of 2, which has 6 O at 2.25 to 2.33 Å in the perfect crystal. With the hole the lowest empty level lies only 0.15 eV in PBEsol above the highest filled one, at this k-point. So some charge may have fallen towards that hole, or another final state may lie close by, and this shift is less sure.", "r²SCAN": -0.55, "HSE06": -0.51, "PBEsol": -0.55}, {"member": "F_O–Ge_Y(0)", "note": "The Y is on or near a site of its own, 2.2 Å from the nearest part of the defect, and has 5 O at 2.23 to 2.32 Å and 1 F at 2.25 Å. The site of Y that holds Ge is of kind 1 of 2, which has 6 O at 2.28 Å in the perfect crystal. Another Y's initial-state shift in r²SCAN is the other way, -0.20 eV against this one's +0.19.", "r²SCAN": 0.23, "HSE06": 0.25, "PBEsol": 0.22}], "agreement": {"margin": 0.1, "all methods": {"on_each_member's_sign": {"agree": 2, "disagree": 0}, "on_each_pair's_order": {"agree": 1, "disagree": 0}}, "HSE06 against r²SCAN": {"on_each_member's_sign": {"agree": 2, "disagree": 0}, "on_each_pair's_order": {"agree": 1, "disagree": 0}, "mean_difference": 0.03, "mean_absolute_difference_as_percent_of_the_mean_size": 7.7, "mean_absolute_difference_in_changes_between_members_as_percent_of_their_mean_size": 2.6}, "PBEsol against r²SCAN": {"on_each_member's_sign": {"agree": 2, "disagree": 0}, "on_each_pair's_order": {"agree": 1, "disagree": 0}, "mean_difference": -0.005, "mean_absolute_difference_as_percent_of_the_mean_size": 1.3, "mean_absolute_difference_in_changes_between_members_as_percent_of_their_mean_size": 1.3}}}]}